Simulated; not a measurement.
{"formula": "Ba3YPd2O9", "space_group": "P6_3/mmc", "property": "magnetic ordering temperature, exchange couplings and magnons", "method": {"name": "r²SCAN linear response, with a classical Monte Carlo", "program": "The DFT code and UppASD 6.0.2"}, "notes": ["These values belong to the calculated collinear order, which may well not be the real one, and another order would have others.", "The spins are turned slightly, with all the electrons free to relax, and the energy is mapped on E = −Σ J e·e over pairs of unit vectors, so a positive J favours parallel spins.", "The Curie–Weiss temperature is much rougher than an ordering temperature, and can have the wrong sign where couplings compete.", "A coupling's neighbours are the number of such pairs that an atom of its first site has, on average.", "The remaining notes are on the crystal's structure and ground state.", "Without a U, r²SCAN can turn an insulating oxide or halide with moments into a metal.", "r²SCAN can give a metal moments that are too large, or that the real one lacks, and can choose the wrong order."], "caution": "Some of these results are doubtful; see the notes after them.", "structure": {"cell": {"a": 5.876, "c": 14.743}, "sites": [["Ba", "2b", 0, 0, 0.25], ["Ba", "4f", "1/3", "2/3", 0.0914], ["Y", "2a", 0, 0, 0], ["Pd", "4f", "1/3", "2/3", 0.6598], ["O", "6h", 0.5166, 0.0332, 0.25], ["O", "12k", 0.1747, 0.3494, 0.5859]], "relaxed_in": "r²SCAN", "starting_structure": "a guess, made by putting other elements into another crystal's structure, and relaxing or resizing it with learned potentials"}, "values": {"curie_temperature_K": 50, "mean_field_temperature_K": 80, "curie_weiss_temperature_K": 80, "model_keeps_the_order": true, "magnon_bandwidth_meV": 152, "spin_wave_stiffness_meV_Å2": 252, "exchange_stiffness_pJ_per_m": 0.42, "mean_spins_with_what_they_induce_μB": {"Pd": 0.46}, "chief_couplings": [{"pair": "Pd–Pd", "distance_Å": 2.66, "neighbours": 1, "J_meV": 9.3}, {"pair": "Pd–Pd", "distance_Å": 5.81, "neighbours": 3, "J_meV": 2.0}, {"pair": "Pd–Pd", "distance_Å": 5.88, "neighbours": 6, "J_meV": 0.8}, {"pair": "Pd–Pd", "distance_Å": 6.45, "neighbours": 6, "J_meV": 0.32}, {"pair": "Pd–Pd", "distance_Å": 8.11, "neighbours": 6, "J_meV": -0.12}, {"pair": "Pd–Pd", "distance_Å": 8.26, "neighbours": 3, "J_meV": 0.35}]}, "ground_state": {"method": "r²SCAN", "program": "dft", "energy_above_hull_meV_per_atom": 1, "magnetic_order": "ferromagnetic", "kind_of_order_is_decided_in_this_method": false}, "notes_on_the_results": {"notes": ["No d or f shell in it has a moment of over 0.25 μB, so the model takes the atoms with the largest moments for its spins. Such moments needn't act as rigid spins, so its temperatures may be far off.", "An oxide or a halide without a gap is often a false metal, whose couplings can be far from the real crystal's.", "In this calculation it is a metal.", "All of one atom's couplings add up to: Pd +20.7 meV. The model fades them out between 12 and 24 Å, and each sum is of the faded ones, though the chief couplings are given whole.", "In the model this order is stable against every small turn, so no spiral, canting or other order lies lower.", "Moments this small change their size as they turn, which the model leaves out, so the temperatures may be wrong by a factor of two or more.", "The magnons are from linear spin-wave theory without anisotropy. The higher magnons would be broadened by the electrons' spin flips. The model holds these small moments at a fixed size, so its magnons may be far off.", "The response is on a k-mesh of 324 points, with a smearing of 0.1 eV.", "A metal's distant couplings converge slowly. In our test on 142 metals of up to 16 atoms, by the force theorem, a k-mesh 1.5 times as fine, with the couplings faded out by 36 Å, changed the mean-field temperature by a median 1%. It changed those stiffnesses and magnon speeds that we would give as values by a median 3%, and one in ten by over 14%, and it reversed the order's stability against small turns in 9 of the metals.", "The remaining notes are on the crystal's structure and ground state.", "The magnetic order is undecided, since a rougher run with opposed spins, which are slight within the atomic spheres, ended near or below parallel spins and wasn't followed up.", "The Pd ions lie on a symmetry axis and, by a rough count from the net moment, may have their d level partly filled. Uniform strains that split it led to no clearly lower state, but no run started from a Jahn–Teller distortion that alternates from ion to ion. So r²SCAN could have missed a gap that needs such a distortion, or an order of the orbitals or charges.", "The ground state's Fermi level lies about 0.2 eV below a gap of about 2.0 eV, with 2 holes between them for every 30 atoms."]}, "run_times": {"this_property": ["r²SCAN single point (30 atoms, 50 k-points, spin-polarised, light settings): 28 s on 4 vCPUs (AMD EPYC).", "r²SCAN single point with exchange couplings (30 atoms, 324 k-points, spin-polarised): 11 min on 16 vCPUs (Intel Xeon).", "UppASD, classical Heisenberg Monte Carlo temperature scan with the model's ground state and spin waves (4 spins and 1,048 couplings per cell, supercells of some thousands of spins): 2.9 min on 2 vCPUs (AMD EPYC).", "Together these used 2.9 vCPU-hours."]}}